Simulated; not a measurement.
{"formula": "TiRuC", "space_group": "P-62m", "property": "plasma frequency and Fermi velocity", "method": {"name": "r²SCAN", "program": "The DFT code and BoltzTraP2 26.3.1", "known_error": "In our tests on 28 metals, its plasma frequencies missed the measured ones by 13% in the median and were mostly too high, most of all in the magnets Fe and FeSn, at 1.7 and 2.6 times the measured."}, "notes": ["BoltzTraP2 interpolated the bands from 405 irreducible k-points. The sums over the Fermi surface are at 300 K, without spin–orbit coupling. The plasma frequency is Drude's, unscreened. All electrons are taken to have one mean free path λ, which isn't calculated. Correlations that make electrons heavier are left out.", "These are the figures of the magnetic order that is given, and can change much with that order."], "caution": "The crystal's structure or ground state is in some doubt; see the notes after the results.", "structure": {"cell": {"a": 6.038, "c": 3.13}, "sites": [["Ti", "3f", 0.4131, 0, 0], ["Ru", "3g", 0.7523, 0, 0.5], ["C", "1a", 0, 0, 0], ["C", "2d", "1/3", "2/3", 0.5]], "relaxed_in": "r²SCAN", "starting_structure": "a guess, made by putting other elements into a known structure and scaling its cell"}, "values": {"plasma_frequency_eV": 3.76, "rms_fermi_velocity_1e5_m_per_s": 3.17, "resistivity_times_mean_free_path_1e-16_ohm_m2": 11.7, "lowest_plasma_frequency_eV": 2.27, "highest_plasma_frequency_eV": 5.67, "resistivity_times_mean_free_path_along_best_axis_1e-16_ohm_m2": 5.23, "resistivity_times_mean_free_path_along_worst_axis_1e-16_ohm_m2": 30.7, "spin_polarisation_of_current_percent": 18}, "ground_state": {"method": "r²SCAN", "program": "dft", "energy_above_hull_meV_per_atom": 328, "magnetic_order": "ferromagnetic", "kind_of_order_is_decided_in_this_method": false}, "notes_on_the_results": {"notes": ["The plasma frequency is 2.27 eV in the ab plane and 5.67 along c, with a root mean square of 3.76.", "The resistivity times λ is 30.7 × 10⁻¹⁶ Ω m² in the ab plane and 5.23 along c, with a harmonic mean of 11.7.", "The mean plasma frequency is 2.89 eV for the majority spin and 2.40 eV for the minority spin, which add in squares. In these sums the two spins have 0.32 and 0.27 states per eV and atom, with root-mean-square velocities of 3.29 and 3.02 × 10⁵ m/s. With one relaxation time, the current's spin polarisation is 18%, in favour of the majority spin.", "The remaining notes are on the crystal's structure and ground state.", "The magnetic order is undecided, since the lowest states are too close to rank with confidence. DFT often gives a metal weak moments that the real one lacks, so this one's may not be real."]}, "run_times": {"this_property": ["r²SCAN single point with band energies, 5 runs (9 atoms, 1,024 k-points, spin-polarised): from 14 s (bands at 405 k-points) to 31 s (bands at 320 k-points) on 16 vCPUs (AMD EPYC), summing to 1.7 min.", "BoltzTraP2, band interpolation and Boltzmann transport, 3 runs (9 atoms, 10 bands): from 6 s (80 irreducible k-points) to 7 s (405 irreducible k-points) on 4 vCPUs (AMD EPYC), summing to 20 s.", "Together these used 29 vCPU-minutes."]}}